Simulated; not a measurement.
{"formula": "Cm2B4O9", "space_group": "P-1", "property": "altermagnetism and spin splitting", "method": {"name": "r²SCAN", "program": "dft", "known_error": "Its classing of a given order agreed with a second analysis for all 137 antiferromagnets in our tests, so it is as sure as the calculated order and structure."}, "notes": ["These values belong to the calculated collinear order, which may well not be the real one, and another order would have others.", "The values leave out spin–orbit coupling.", "The remaining notes are on the crystal's structure and ground state.", "Nearly all the compounds of Cm from which the hull is built are copies of like elements' compounds, so a missing competing phase is likelier than usual.", "The gap in r²SCAN is typically 20 to 30% too narrow, by our tests.", "With spin–orbit coupling a gap in r²SCAN is usually too narrow, so it needn't be nearer the real one than the gap without.", "r²SCAN can choose the wrong magnetic order, or give one to a crystal that really has none."], "values": {"is_altermagnet": false, "largest_spin_moment_within_a_sphere_μB": 6.45}, "structure": {"cell": {"a": 6.265, "b": 6.579, "c": 7.597, "alpha": 101.99, "beta": 96.92, "gamma": 102.57}, "sites": [["Cm", "2i", 0.046, 0.0921, 0.2835], ["Cm", "2i", 0.386, 0.6777, 0.3573], ["B", "2i", 0.1273, 0.3573, 0.6549], ["B", "2i", 0.162, 0.6749, 0.9249], ["B", "2i", 0.2273, 0.3348, 0.9808], ["B", "2i", 0.4946, 0.1518, 0.1856], ["O", "2i", 0.0057, 0.7801, 0.0158], ["O", "2i", 0.0442, 0.5346, 0.7494], ["O", "2i", 0.0733, 0.8133, 0.4389], ["O", "2i", 0.2597, 0.2657, 0.7928], ["O", "2i", 0.2714, 0.5658, 0.0367], ["O", "2i", 0.277, 0.4061, 0.5277], ["O", "2i", 0.315, 0.8585, 0.8824], ["O", "2i", 0.3587, 0.2802, 0.1362], ["O", "2i", 0.4361, 0.0519, 0.3198]], "relaxed_in": "r²SCAN", "starting_structure": "a guess, made by putting other elements into another crystal's structure, with its cell estimated from like compounds, by learned potentials and a fit to DFT's volumes"}, "ground_state": {"method": "r²SCAN", "program": "dft", "energy_above_hull_meV_per_atom": 2, "magnetic_order": "antiferromagnetic"}, "notes_on_the_results": {"notes": ["In the calculated order, spins are opposed in all of the Cm1–Cm1 pairs at 3.80 Å and in all of the Cm1–Cm2 pairs at 3.86 Å. An element's sites are numbered as they come in the structure. The real crystal's pattern can be another.", "It isn't an altermagnet, since an inversion takes one spin's atoms to the other's, which makes the two spins' bands the same at every k-point. None of the orders that were searched is one."]}}